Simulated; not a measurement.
{"formula": "La6PtBr10", "space_group": "P-1", "property": "Bader charges", "method": {"name": "r²SCAN+rVV10, with Bader's analysis of the density", "program": "our DFT code", "known_error": "In our tests on over 100 crystals, our DFT code's and VASP's mean charges of an element differed by 0.01 e in the median, and by about 0.3 e at most, in perchlorates, where our DFT code's match a calculation with all the electrons."}, "notes": ["Sites are numbered by element in the order of the structure's list, and are given only where an element's atoms differ by 0.05 e or more.", "A Bader charge is not an oxidation state: in a salt it's usually smaller, and in an alloy it also counts how the atoms share the space.", "Our own script averages the atoms' charges, and gives any maximum of the density on a bond between two like atoms of a non-metal or metalloid to those atoms.", "The values leave out spin–orbit coupling."], "caution": "The crystal's structure or ground state is in some doubt; see the notes after the results.", "values": {"mean_charges_e": {"La": 1.71, "Pt": -2.78, "Br": -0.75}, "charges_of_unlike_sites_e": {"La1": 1.73, "La2": 1.68, "La3": 1.71}, "mean_basin_volumes_Å3": {"La": 23.8, "Pt": 40.1, "Br": 37.5}}, "structure": {"cell": {"a": 7.821, "b": 9.889, "c": 9.338, "alpha": 119.69, "beta": 99.64, "gamma": 106.03}, "sites": [["La", "2i", -0.0023, 0.6551, 0.8419], ["La", "2i", 0.1267, 0.0417, 0.7515], ["La", "2i", 0.3924, 0.1751, 0.2488], ["Pt", "1a", 0, 0, 0], ["Br", "2i", 0.1328, 0.3891, 0.8814], ["Br", "2i", 0.1603, 0.7016, 0.5756], ["Br", "2i", 0.2698, 0.035, 0.4567], ["Br", "2i", 0.4387, 0.5165, 0.317], ["Br", "2i", 0.4435, 0.8311, 0.0467]], "relaxed_in": "r²SCAN+rVV10", "starting_structure": "a guess, made by putting other elements into a known structure and scaling its cell"}, "ground_state": {"method": "r²SCAN+rVV10", "program": "our DFT code", "energy_above_hull_meV_per_atom": 19, "magnetic_order": "none"}, "notes_on_the_results": {"notes": ["The remaining notes are on the crystal's structure and ground state.", "The crystal's relaxation moved far from the starting structure.", "In r²SCAN+rVV10, a gap as narrow as this crystal's is often half the real one, or less."]}, "run_times": {"this_property": ["Our DFT code, r²SCAN+rVV10 single point with Bader charges (17 atoms, 80 k-points): 30 s on 16 vCPUs (Intel Xeon)."]}}